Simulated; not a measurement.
{"series": "Diffusion of W along grain boundaries of Co (fcc)", "what_changes": "the boundary", "about": "These values are gathered from the members' own records, and the series may have further members that aren't given here. A pair of members is compared in the methods that have both. The methods disagree on it if two put it in opposite orders, each by more than any stated margin, and it's otherwise too close to tell if one is within that margin. Signs are counted likewise. A percentage is null where the mean size is within the margin. Agreement between methods doesn't show that they're right.", "quantities": [{"quantity": "activation energy in the easiest direction, in eV", "methods_and_checks": ["Each activation energy counts from the lowest state in its own cell, so a boundary that binds the mover can have a higher one than the crystal and still carry more. H, B, C, N and O were made to travel only as interstitials. This sort missed its lab check, of activation energies in metals. Differences between guests in one metal were off by 0.41 eV, or 148% of their measured size. Differences between metals' self-diffusion were off by 0.50 eV, or 54% of their measured size. Most guests' measurements are of the triple product, which includes segregation, and were compared with the route's top over the guest in the perfect crystal. The median of three of our higher-energy boundaries stood for a polycrystal. Each was taken in its easiest direction, though a real polycrystal needs the harder ones too."], "members": [{"member": "Σ3 (111)[1-10] symmetric tilt boundary"}, {"member": "Σ11 (113)[1-10] symmetric tilt boundary"}, {"member": "Σ5 (310)[001] symmetric tilt boundary"}]}, {"quantity": "segregation energy of the lowest state, in eV (negative where it's bound)", "methods_and_checks": ["Each activation energy counts from the lowest state in its own cell, so a boundary that binds the mover can have a higher one than the crystal and still carry more. H, B, C, N and O were made to travel only as interstitials. This sort missed its lab check, of activation energies in metals. Differences between guests in one metal were off by 0.41 eV, or 148% of their measured size. Differences between metals' self-diffusion were off by 0.50 eV, or 54% of their measured size. Most guests' measurements are of the triple product, which includes segregation, and were compared with the route's top over the guest in the perfect crystal. The median of three of our higher-energy boundaries stood for a polycrystal. Each was taken in its easiest direction, though a real polycrystal needs the harder ones too."], "members": [{"member": "Σ3 (111)[1-10] symmetric tilt boundary"}, {"member": "Σ11 (113)[1-10] symmetric tilt boundary"}, {"member": "Σ5 (310)[001] symmetric tilt boundary"}]}, {"quantity": "activation energy in the easiest direction less the perfect crystal's, in eV", "methods_and_checks": ["Each activation energy counts from the lowest state in its own cell, so a boundary that binds the mover can have a higher one than the crystal and still carry more. H, B, C, N and O were made to travel only as interstitials. This sort missed its lab check, of activation energies in metals. Differences between guests in one metal were off by 0.41 eV, or 148% of their measured size. Differences between metals' self-diffusion were off by 0.50 eV, or 54% of their measured size. Most guests' measurements are of the triple product, which includes segregation, and were compared with the route's top over the guest in the perfect crystal. The median of three of our higher-energy boundaries stood for a polycrystal. Each was taken in its easiest direction, though a real polycrystal needs the harder ones too."], "members": [{"member": "Σ3 (111)[1-10] symmetric tilt boundary"}, {"member": "Σ11 (113)[1-10] symmetric tilt boundary"}, {"member": "Σ5 (310)[001] symmetric tilt boundary"}]}, {"quantity": "activation energy of that mover's dilute flux in the easiest direction less the perfect crystal's, in eV (with the segregation energy counted)", "methods_and_checks": ["Each activation energy counts from the lowest state in its own cell, so a boundary that binds the mover can have a higher one than the crystal and still carry more. H, B, C, N and O were made to travel only as interstitials. This sort missed its lab check, of activation energies in metals. Differences between guests in one metal were off by 0.41 eV, or 148% of their measured size. Differences between metals' self-diffusion were off by 0.50 eV, or 54% of their measured size. Most guests' measurements are of the triple product, which includes segregation, and were compared with the route's top over the guest in the perfect crystal. The median of three of our higher-energy boundaries stood for a polycrystal. Each was taken in its easiest direction, though a real polycrystal needs the harder ones too."], "members": [{"member": "Σ3 (111)[1-10] symmetric tilt boundary"}, {"member": "Σ11 (113)[1-10] symmetric tilt boundary"}, {"member": "Σ5 (310)[001] symmetric tilt boundary"}]}]}